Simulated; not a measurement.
{"film": "amorphous In–Ga–Zn oxide (In:Ga:Zn = 5:1:6)", "defect": "an oxygen vacancy", "series": "Oxygen vacancies in amorphous In–Ga–Zn oxide (In:Ga:Zn = 5:1:6), from site to site", "method": "Plane-wave PAW DFT in our DFT code, at the one k-point (¼, ¼, ¼) and at the film's own fixed lattice. r²SCAN found the structures, with the middle of a smooth cutoff at 330 eV in the searches and then at 540 eV. HSE06, DD-PBE0 and HISS are single points at those structures, at 510 eV. DD-PBE0 has 1/ε∞ = 0.256 of exact exchange, by the film's calculated ε∞, and HISS is a double range-separated hybrid. An even number of electrons was relaxed without spin, and then tested for a lower magnetic state in r²SCAN, but in the hybrids only at saddles with a narrow gap. \"HSE06, relaxed\" is no single point, but has each structure converged again in HSE06. At each charge DFT relaxed starting structures about the site, and for a full shell that stayed there a learned potential proposed more. The lowest form at the site was taken, which needn't be the lowest in the cell. Where hops were searched, it then settled, step by step, into any lower minimum that it reaches with its electrons kept, either over less than 0.2 eV or, if that minimum is no hop away, by a way no higher than its lowest hop. Values are for the settled form unless they say otherwise. A vacancy lies at that O site of the perfect film which is left over when all O are matched to those by the least movement, so it can move while trapped electrons stay on some of the same metals. An ionised one often settles at another site, and its main level then includes that move. Annealing, which wasn't done, would let an ionised one find lower sites and the glass close up further about it, and so raise its levels. A hop moves an O or H by over 1.5 Å to another site, or changes what an H is bonded to. It keeps any trapped electrons at every minimum and saddle on its way, and in r²SCAN has a barrier back of at least 0.15 eV. Its barrier is r²SCAN's highest saddle over the start, with no zero-point energy or correction for images. Where it has several, those within 0.1 eV of that one were tested too, and some lower ones, as where its prefactor is large. Its rate adds the waiting time over any of them that lengthens the wait by a quarter or more in some method. An untested one may still be the slowest. A rate is along that one way, and counts no time in any minimum but the start. A hop's end may fall further. A single hop may be undone, so these aren't the activation energies of diffusion. Climbing-image nudged elastic bands (NEBs) ran towards the likeliest neighbouring minima. A saddle was sought at each hump, and any that converged was relaxed down both sides, until saddles, or NEBs with no hump, joined the two ends, or a few rounds had run. The lowest hops found are given, with each sort of end in turn. Rates are from harmonic transition-state theory with quantum modes and no thermal expansion, times Skodje and Truhlar's tunnelling factor for a parabolic barrier. A prefactor is one saddle's rate divided by exp(−barrier/kT), so it includes the zero-point energy, which the barrier leaves out. Every method's rate has r²SCAN's prefactor, in which any other mode within 15 cm⁻¹ of zero counts as 15. The modes are the whole cell's, at the lower cutoff. Structures and charges are r²SCAN's. In, Ga and Zn count as bonded to O within 2.65, 2.35 and 2.5 Å, and to H within 2.45, 2.2 and 2.25. A bond to O is broken or made if it passes that by 0.15 Å on both sides. Coordinates are in Å from the O, the vacant site, the H or the middle of two H.", "film's_making": "The film is modelled by 7 cubic, periodic and stoichiometric cells of 162 atoms, with no surface and no hydrogen of their own. A learned potential cooled each from a melt, at 10 K/ps from 1,900 to 700 K, at no pressure. 1 more of this film's cells was dropped for beginning to crystallise. r²SCAN relaxed the cells to zero pressure, though a cube keeps a shear stress of about 1 GPa, and aged them: it put a vacancy (neutral, and +2) or a proton at each O, or a hydride beside each metal atom, relaxed, undid that and relaxed again, and kept any form that was over 0.04 eV lower with no O–O or metal–metal bond. A wider search can still find lower ones. A sputtered or ALD film isn't made so, and its structure may differ.", "known_errors": "At 34 sites r²SCAN's search was repeated with twice the effort and another seed. Of their 50 lowest barriers, 37 stayed within 0.05 eV. The rest moved by a median of 24%, and three several-fold, mostly as the defect began in another form. At the full cutoff and with opposite finite differences, 12 hops' r²SCAN prefactors moved by 0.08 of a decade (root mean square; 20%), but the harmonic approximation itself wasn't tested. Converged again in cells eight times as large, in r²SCAN at the lower cutoff, 61 barriers moved by 0.10 eV (root mean square; 12% of their mean), and most where the defect rearranges the film widely. Nine more had saddles whose filled level lay over r²SCAN's conduction edge or within 0.3 eV of it, and at least four of those ionised. Even with their electrons kept at the defect, the nine fell by 25% on average (17% in HSE06 at those structures), and two by over 75%. At the same structures, 31 r²SCAN barriers differed in VASP by 0.05 eV (root mean square; 6%). Against the RPA at the same structures, 36 barriers of defects with H were on average 12% lower in r²SCAN, and 7 to 8% in HSE06 and DD-PBE0, while HISS's scattered by 12%. For 24 of bare vacancies, the root mean square difference was 5% in HSE06 and DD-PBE0, 10% in r²SCAN and 14% in HISS. ", "lab_check": "We found no measured barrier or rate that is known to be this defect's, so these values are unchecked. Models of films' anneals and transistors' drift that were built on like calculations have missed their tests against measurements.", "cell": {"atoms": "In30 Ga6 Zn36 O90", "side_Å": 12.66, "film's_density_g/cm³": 6.14}, "site": "cell 1, site 103 (In2Zn), an O that was chosen at random, apart from its cell's others", "charges": [{"charge": "+2", "start": {"vacant_O_site_in_the_perfect_film": {"its_metals_(and_how_many_O_each_has)": "Zn at 1.95 Å (5 O), In at 2.08 Å (6 O), In at 2.18 Å (6 O)", "Bader_charge_e": -1.26, "electron's_potential_energy_over_the_mean_at_O_eV": 0.53}}, "search": "13 relaxations at neighbouring places, 36 NEBs and 35 saddles", "hops": [{"hop": "the vacancy moves", "saddles_on_the_way": 3, "at_the_highest": "a rearrangement on the way", "film's_change": {"furthest_move": "O by 2.53 Å", "move_over_0.5_Å": "7 O and 5 Zn", "bonds_broken": "3 In–O, 1 Ga–O and 6 Zn–O", "bonds_made": "3 In–O, 1 Ga–O and 5 Zn–O"}, "saddle": {"its_unstable_mode_moves_most": "O", "moving_O's_metals": "Zn at 1.90 Å (4 O), Zn at 1.90 Å (4 O), In at 2.05 Å (6 O)", "atoms_within_3.5_Å_of_the_moving_O_xyz": "O 0.00 0.00 0.00; Zn -0.24 1.81 -0.50; Zn -0.85 -0.50 1.63; In 1.02 -0.97 -1.49; Zn 2.16 -0.88 1.46; O -0.48 2.28 1.48; Ga -2.31 -1.39 -0.64; O -0.93 -2.02 -1.74; O 1.57 -2.35 0.12; O -1.76 -2.19 0.93; O 0.62 -1.09 2.82; O -0.90 2.02 -2.25; O 1.54 2.87 -0.30; O 3.24 0.20 -0.74; O -2.66 0.39 2.04; O 1.48 0.38 -3.04; Zn 0.98 1.82 2.74; O -3.44 0.07 -0.61", "imaginary_wavenumber_cm⁻¹": 115}, "end": {"metals_about_the_emptied_site": "InZn3"}, "end_over_the_start_eV": {"r²SCAN": -1.01, "HSE06": -1.05, "DD-PBE0": -1.07, "HISS": -1.17, "HSE06, relaxed": -1.04}, "barrier_eV": {"r²SCAN": 0.38, "HSE06": 0.4, "DD-PBE0": 0.4, "HISS": 0.39, "HSE06, relaxed": 0.41}, "barrier's_range_across_methods": {"eV": 0.02, "percent_of_their_mean": 6}, "zero-point_change_eV": -0.01, "other_saddles_that_slow_it": [{"over_r²SCAN's_highest_eV": {"r²SCAN": -0.09, "HSE06": -0.13, "DD-PBE0": -0.13, "HISS": -0.13}, "imaginary_wavenumber_cm⁻¹": 95, "zero-point_change_eV": 0.01, "prefactor_THz": {"100 °C": 0.2, "250 °C": 0.21, "400 °C": 0.21}}], "rates": {"100 °C": {"prefactor_THz": 5.9, "log10_of_the_rate_per_second": {"r²SCAN": 7.2, "HSE06": 7.2, "DD-PBE0": 7.2, "HISS": 7.3, "HSE06, relaxed": 7.1}, "range_in_decades": 0.3}, "250 °C": {"prefactor_THz": 6.1, "log10_of_the_rate_per_second": {"r²SCAN": 8.4, "HSE06": 8.5, "DD-PBE0": 8.5, "HISS": 8.6, "HSE06, relaxed": 8.4}, "range_in_decades": 0.2}, "400 °C": {"prefactor_THz": 6.1, "log10_of_the_rate_per_second": {"r²SCAN": 9.1, "HSE06": 9.2, "DD-PBE0": 9.2, "HISS": 9.3, "HSE06, relaxed": 9.1}, "range_in_decades": 0.2}}, "notes": ["Its rates count the other saddle given too, while the barrier and the prefactor beside them are those of r²SCAN's highest alone. A height over it is from single points at both saddles, as the search left them, with spin tested only at a narrow gap. Relaxed HSE06 takes HSE06's."]}, {"hop": "the vacancy moves", "saddles_on_the_way": 2, "at_the_highest": "a rearrangement on the way", "film's_change": {"furthest_move": "O by 2.40 Å", "move_over_0.5_Å": "5 O and 2 Zn", "bonds_broken": "4 In–O, 1 Ga–O and 3 Zn–O", "bonds_made": "2 In–O, 1 Ga–O and 4 Zn–O"}, "saddle": {"its_unstable_mode_moves_most": "O", "moving_O's_metals": "In at 2.02 Å (5 O), In at 2.26 Å (6 O), Zn at 2.47 Å (5 O), In at 2.57 Å (6 O)", "atoms_within_3.5_Å_of_the_moving_O_xyz": "O 0.00 0.00 0.00; In -0.33 1.98 0.27; In 0.87 -1.98 0.65; Zn -2.16 -1.16 -0.28; O 1.53 -1.47 -1.34; In 2.23 0.55 -1.16; O -1.09 -2.65 0.36; O 1.35 2.49 -1.12; O -1.31 1.53 2.30; In -0.04 -1.04 -2.88; O -3.33 0.44 0.42; O -1.83 -1.87 -2.22; O 1.04 2.86 1.65; O 1.32 0.63 -3.15", "imaginary_wavenumber_cm⁻¹": 121}, "end": {"metals_about_the_emptied_site": "In2GaZn"}, "end_over_the_start_eV": {"r²SCAN": 0.47, "HSE06": 0.49, "DD-PBE0": 0.48, "HISS": 0.54, "HSE06, relaxed": 0.48}, "barrier_eV": {"r²SCAN": 0.64, "HSE06": 0.67, "DD-PBE0": 0.67, "HISS": 0.76, "HSE06, relaxed": 0.68}, "barrier's_range_across_methods": {"eV": 0.12, "percent_of_their_mean": 18}, "zero-point_change_eV": -0.04, "other_saddles_that_slow_it": [{"over_r²SCAN's_highest_eV": {"r²SCAN": -0.11, "HSE06": -0.07, "DD-PBE0": -0.07, "HISS": -0.04}, "imaginary_wavenumber_cm⁻¹": 58, "zero-point_change_eV": -0.03, "prefactor_THz": {"100 °C": 4.9, "250 °C": 4.4, "400 °C": 4.2}}], "rates": {"100 °C": {"prefactor_THz": 24.0, "log10_of_the_rate_per_second": {"r²SCAN": 4.6, "HSE06": 4.1, "DD-PBE0": 4.1, "HISS": 2.7, "HSE06, relaxed": 3.9}, "range_in_decades": 1.9}, "250 °C": {"prefactor_THz": 22.0, "log10_of_the_rate_per_second": {"r²SCAN": 7.0, "HSE06": 6.5, "DD-PBE0": 6.5, "HISS": 5.5, "HSE06, relaxed": 6.4}, "range_in_decades": 1.5}, "400 °C": {"prefactor_THz": 21.0, "log10_of_the_rate_per_second": {"r²SCAN": 8.3, "HSE06": 7.9, "DD-PBE0": 7.9, "HISS": 7.1, "HSE06, relaxed": 7.8}, "range_in_decades": 1.2}}, "notes": ["Its rates count the other saddle given too, while the barrier and the prefactor beside them are those of r²SCAN's highest alone. A height over it is from single points at both saddles, as the search left them, with spin tested only at a narrow gap. Relaxed HSE06 takes HSE06's."]}, {"hop": "the vacancy moves", "saddles_on_the_way": 4, "film's_change": {"furthest_move": "O by 3.00 Å", "move_over_0.5_Å": "7 O and 1 Zn", "bonds_broken": "2 In–O, 1 Ga–O and 5 Zn–O", "bonds_made": "3 In–O and 4 Zn–O"}, "saddle": {"its_unstable_mode_moves_most": "O", "moving_O's_metals": "Zn at 1.97 Å (4 O), Zn at 1.98 Å (5 O), Zn at 2.08 Å (4 O)", "atoms_within_3.5_Å_of_the_moving_O_xyz": "O 0.00 0.00 0.00; Zn -0.04 0.63 -1.87; Zn -0.19 -1.65 1.08; Zn -1.86 0.62 0.70; O 0.14 -2.66 -0.80; O -1.32 -0.10 2.45; In 1.92 -1.58 -1.25; O 0.85 2.33 -1.39; In 1.68 1.46 1.90; O -1.74 2.41 -0.06; Zn -1.83 -2.11 -1.09; O 1.03 -0.70 -2.98; O -2.11 -2.36 0.92; Ga -0.04 3.34 -0.17", "imaginary_wavenumber_cm⁻¹": 85}, "end": {"metals_about_the_emptied_site": "Zn4"}, "end_over_the_start_eV": {"r²SCAN": 0.97, "HSE06": 1.01, "DD-PBE0": 1.01, "HISS": 1.05, "HSE06, relaxed": 1.02}, "barrier_eV": {"r²SCAN": 1.26, "HSE06": 1.32, "DD-PBE0": 1.33, "HISS": 1.41, "HSE06, relaxed": 1.34}, "barrier's_range_across_methods": {"eV": 0.16, "percent_of_their_mean": 12}, "zero-point_change_eV": -0.03, "rates": {"100 °C": {"prefactor_THz": 17.0, "log10_of_the_rate_per_second": {"r²SCAN": -3.7, "HSE06": -4.6, "DD-PBE0": -4.7, "HISS": -5.9, "HSE06, relaxed": -4.9}, "range_in_decades": 2.1}, "250 °C": {"prefactor_THz": 16.0, "log10_of_the_rate_per_second": {"r²SCAN": 1.1, "HSE06": 0.5, "DD-PBE0": 0.4, "HISS": -0.4, "HSE06, relaxed": 0.3}, "range_in_decades": 1.5}, "400 °C": {"prefactor_THz": 15.0, "log10_of_the_rate_per_second": {"r²SCAN": 3.8, "HSE06": 3.3, "DD-PBE0": 3.3, "HISS": 2.6, "HSE06, relaxed": 3.1}, "range_in_decades": 1.2}}}]}], "note_on_the_runs": "A run of rough relaxations has up to four, with the time of all and the steps of the longest.", "run_times": ["rough r²SCAN relaxations of a search, in our DFT code, 4 runs (161 atoms): 99 to 352 s each on 8 vCPUs (AMD EPYC).", "rough r²SCAN bands, with their saddles and descents, in our DFT code, 36 runs (161 atoms): 100 to 1,215 s each on 8 vCPUs (AMD EPYC, Intel Xeon).", "r²SCAN saddle search and single point, in our DFT code, 3 runs (161 atoms): 259 to 423 s each on 8 vCPUs (AMD EPYC, Intel Xeon).", "single points in HSE06, DD-PBE0, HISS, with the search for lower states, in our DFT code (161 atoms): 58 s on one H100.", "HSE06 saddle search and single point, in our DFT code (161 atoms): 28 s on one H100.", "r²SCAN relaxation and single point, in our DFT code, 3 runs (161 atoms): 207 to 278 s each on 8 vCPUs (AMD EPYC).", "single points in HSE06, DD-PBE0, HISS, with the search for lower states, in our DFT code, 5 runs (161 atoms): 35 to 63 s each on one H200.", "HSE06 relaxation and single point, in our DFT code, 3 runs (161 atoms): 20 to 29 s each on one H200.", "the whole cell's rough r²SCAN force constants, by finite differences, in our DFT code, 3 runs (161 atoms): 158 to 180 s each on one H200.", "the whole cell's rough r²SCAN force constants, by finite differences, in our DFT code, 3 runs (161 atoms): 174 to 227 s each on one H100.", "HSE06 saddle search and single point, in our DFT code, 2 runs (161 atoms): 25 to 26 s each on one H200.", "single points in r²SCAN, HSE06, DD-PBE0, HISS, with the search for lower states, in our DFT code, 4 runs (161 atoms): 40 to 64 s each on one H100."]}